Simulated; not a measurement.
{"property": "nucleation of a metal on a surface: a small cluster, flat against heaped", "metal": "Cu", "atoms": 6, "substrate": "bare GaN(10-10)", "series": ["Cu clusters on bare GaN(10-10), by the number of atoms", "Clusters of 6 atoms on bare GaN(10-10), by the metal", "Clusters of 6 Cu atoms, by the substrate"], "slab": "The slab was cut from the bulk crystal, with 4 bilayers and a bare, relaxed back. The lowest 2 are held. Its cell has 96 atoms.", "method": "Plane-wave PAW DFT, with a dipole correction, a 2×2 k-mesh and 0.03 eV of Gaussian smearing, from which the energies are extrapolated to none. r²SCAN+rVV10 (cutoff 510 eV) chose the structures. PBEsol (510 eV) and rev-vdW-DF2 (510 eV) relaxed those again wherever they give a value, with no wider search. All are on r²SCAN+rVV10's lattice. HSE06+D3(BJ) (510 eV) gives single points on r²SCAN+rVV10's structures. In the DFT code each final energy had a search for lower electronic states with collinear spins, which doesn't try every magnetic order. There is no spin–orbit, zero-point or thermal term, and no vibrations were calculated. The free atom is in each method's lowest state, which needn't be the real atom's.", "search": "The learned potentials PET-MAD-S v1.6.0 and PET-OMat-S v1.0.0 (with D3) and a third one relaxed 490 random, grown and altered starts, and any that split or came within 4.3 Å of its periodic image was dropped. r²SCAN+rVV10 at 450 eV on a 1×1 k-mesh shifted off Γ began to relax 24 of their low structures, and went on with 4, of which 2 had the full settings. A potential also chose some of the relaxations' steps, but every structure here ends on DFT's own forces (at most 0.06 eV/Å, or 0.08 in the other relaxed methods).", "definitions": "A cluster is heaped if an atom sits on top of others, or stands over 1.2 Å above one and clearly further from the slab, so an upright one counts. Any other is called flat, and can be tilted, puckered or even three-dimensional. Either may be a saddle. One under which a bond of the slab has parted counts apart, as reacted. Reactions, alloying and defects weren't searched for. But for their difference, the energies are of the lower of flat and heaped, and a positive binding is a gain.", "known_errors": "This method missed our own marks against measurements. In r²SCAN+rVV10, dimers' binding on metals had a median error of 47% (0.09 eV; always guessing the measured median gives 34%), too strong in 6 of 14, with the right sign in 10 of 11 changes over 0.1 eV. Lone atoms' binding, nearly all on metals, had a median error of 26% (0.53 eV; always guessing the measured median gives 15%), too strong in 21 of 26, with the right sign in 48 of 62 changes over 0.1 eV. Whether the flat cluster of six is the lower gave the observed wetting in 50 of 59 pairs, and wrongly said 'wets' in 9 and 'does not wet' in 0, while guessing that metals alone are wetted gets 50. No nitride, silica or passivated face was among these. A search of twice the effort from another seed, on 25 random pairs of this sort, ended over 0.1 eV lower for 8 of 129 structures and as much higher for 1 (by at most 1.2 eV, or 11% of that one's binding against free atoms). It found 6 forms that the first hadn't, and missed 3. With a denser mesh (and a metal one layer thicker) or a wider sheet, the binding per atom of 12 clusters of four against free atoms moved by at most 0.09 eV (2%). Heaped less flat moved by at most 0.11 eV (10% of its mean size), but for one case whose new search missed the lowest heap, by 2.0 eV.", "energies_eV": {"heaped less flat, for the whole cluster (positive if flat is lower)": {"r²SCAN+rVV10": 0.07, "PBEsol": 0.02, "rev-vdW-DF2": 0.01, "HSE06+D3(BJ)": -0.12}, "binding per atom, against lone adatoms": {"r²SCAN+rVV10": 0.75, "PBEsol": 0.85, "rev-vdW-DF2": 0.7, "HSE06+D3(BJ)": 0.71}, "binding of the last atom, against a lone adatom": {"r²SCAN+rVV10": 1.1, "PBEsol": 1.21, "rev-vdW-DF2": 0.99}, "energy per atom over the bulk metal": {"r²SCAN+rVV10": 0.85, "PBEsol": 0.84, "rev-vdW-DF2": 0.7}, "binding per atom, against free atoms": {"r²SCAN+rVV10": 3.29, "PBEsol": 3.24, "rev-vdW-DF2": 2.89, "HSE06+D3(BJ)": 2.86}, "binding against two clusters, of 4 and 2 atoms": {"r²SCAN+rVV10": 1.42, "PBEsol": 1.48, "rev-vdW-DF2": 1.17, "HSE06+D3(BJ)": 1.08}, "binding against two clusters, of 3 and 3 atoms": {"r²SCAN+rVV10": 1.14, "PBEsol": 1.22, "rev-vdW-DF2": 1.04}}, "agreement_on_the_sign": {"heaped less flat, for the whole cluster (positive if flat is lower)": "the methods disagree", "binding per atom, against lone adatoms": "all 4 methods agree"}, "structures_in_r²SCAN+rVV10": {"surface_cell_ang": [[10.85, 0.0], [-4.94, 9.09]], "flat": {"shape": "three-dimensional", "raised_atoms": 0, "distances_between_neighbours_ang": [2.34, 2.34, 2.35, 2.35, 2.36, 2.36, 2.61, 2.77, 2.78], "each_atom's_nearest_in_the_slab_ang": ["N 1.95", "Ga 2.68, Ga 2.73", "Ga 2.68, Ga 2.73", "N 1.89", "N 1.95", "N 1.88"], "heights_over_the_clean_slab's_highest_atom_but_H_ang": [1.46, 2.2, 2.2, 1.51, 1.46, 1.77], "largest_move_of_a_slab_atom_but_H_ang": 0.45, "bader_charge_e": 0.63, "atoms'_Hirshfeld_moments_muB": [0.0, 0.0, 0.0, 0.0, 0.0, 0.0], "moment_of_the_cell_muB": 0.0, "highest_filled_and_lowest_empty_level_on_the_mesh_from_the_vacuum_eV": [-4.44, -3.73], "binding_within_the_cluster_lifted_off_and_frozen_eV": 11.45, "binding_of_that_frozen_cluster_to_the_slab_eV": 8.26, "distance_to_its_periodic_image_ang": 6.5, "atoms_from_its_middle_ang": ["Cu 2.97 0.34 -0.31", "Cu 0.89 1.10 0.43", "Cu -1.41 -0.14 0.44", "Cu 0.62 -1.14 -0.26", "Cu -1.90 -2.31 -0.31", "Cu -1.17 2.15 0.00"], "nearest_slab_atoms_ang": ["N -1.35 2.49 -1.84", "N 1.15 -2.11 -1.80", "N 3.92 -0.60 -1.72", "N -1.64 -3.62 -1.72", "Ga 2.30 2.26 -1.59", "Ga -3.15 -0.70 -1.59", "Ga -0.41 0.76 -1.88", "Ga -0.59 -2.28 -2.68", "Ga 2.24 -0.74 -2.68", "N -1.49 -0.57 -2.73", "N 1.29 0.94 -2.73", "Ga 5.07 0.74 -2.55", "Ga -3.39 -3.85 -2.55", "Ga -3.06 2.19 -2.62", "Ga -0.17 3.76 -2.62", "N 4.06 2.42 -2.61", "N -4.24 -2.09 -2.61"]}, "heaped": {"shape": "three-dimensional", "raised_atoms": 1, "distances_between_neighbours_ang": [2.32, 2.32, 2.36, 2.36, 2.38, 2.42, 2.42, 2.46, 2.57], "each_atom's_nearest_in_the_slab_ang": ["N 1.95", "N 1.90", "Ga 2.63, Ga 2.63", "N 4.14", "N 1.95", "N 1.90"], "heights_over_the_clean_slab's_highest_atom_but_H_ang": [1.49, 1.84, 2.26, 3.79, 1.49, 1.84], "largest_move_of_a_slab_atom_but_H_ang": 0.43, "bader_charge_e": 0.65, "atoms'_Hirshfeld_moments_muB": [0.0, 0.0, 0.0, 0.0, 0.0, 0.0], "moment_of_the_cell_muB": 0.0, "highest_filled_and_lowest_empty_level_on_the_mesh_from_the_vacuum_eV": [-3.95, -3.57], "binding_within_the_cluster_lifted_off_and_frozen_eV": 10.58, "binding_of_that_frozen_cluster_to_the_slab_eV": 9.06, "distance_to_its_periodic_image_ang": 6.5, "atoms_from_its_middle_ang": ["Cu -0.08 -2.55 -0.63", "Cu -1.87 0.87 -0.28", "Cu 0.18 -0.33 0.14", "Cu -0.69 1.27 1.67", "Cu 2.18 -1.32 -0.63", "Cu 0.29 2.05 -0.28"], "nearest_slab_atoms_ang": ["N -2.22 0.76 -2.15", "N 0.58 2.27 -2.15", "N 3.04 -2.29 -2.09", "N 0.26 -3.80 -2.09", "Ga 1.48 0.53 -1.98", "Ga -1.25 -0.95 -1.98", "Ga 1.32 -2.43 -3.01", "Ga -1.10 2.03 -2.99", "Ga 4.15 -0.93 -2.93", "Ga -1.48 -3.99 -2.93", "N 0.40 -0.74 -3.08", "N 3.18 0.75 -2.99", "N -2.36 -2.26 -2.99", "Ga -3.92 0.53 -2.94", "Ga 1.69 3.57 -2.94"]}}, "states_in_HSE06+D3(BJ)": {"flat": {"moment_of_the_cell_muB": 0.0, "highest_filled_and_lowest_empty_level_on_the_mesh_from_the_vacuum_eV": [-4.39, -3.24]}, "heaped": {"moment_of_the_cell_muB": 0.0, "highest_filled_and_lowest_empty_level_on_the_mesh_from_the_vacuum_eV": [-4.06, -3.0]}, "clean slab": {"band_edges_from_the_vacuum_on_a_2x2_mesh_through_Gamma_eV": [-6.27, -3.46]}, "D3's_part_of_heaped_less_flat_which_can_jump_with_coordination_eV": 0.2}, "lone_adatom": {"binding_against_the_free_atom_eV": {"r²SCAN+rVV10": 2.54, "PBEsol": 2.39, "rev-vdW-DF2": 2.19, "HSE06+D3(BJ)": 2.15}, "in_r²SCAN+rVV10": {"each_atom's_nearest_in_the_slab_ang": ["N 1.90"], "heights_over_the_clean_slab's_highest_atom_but_H_ang": [1.43], "largest_move_of_a_slab_atom_but_H_ang": 0.34, "bader_charge_e": 0.22, "atoms'_Hirshfeld_moments_muB": [0.5], "moment_of_the_cell_muB": 1.0, "highest_filled_and_lowest_empty_level_on_the_mesh_from_the_vacuum_eV": [-4.88, -4.03]}}, "free_atom's_unpaired_electrons": {"r²SCAN+rVV10": 1.0, "PBEsol": 1.0, "rev-vdW-DF2": 1.0, "HSE06+D3(BJ)": 1.0}, "bulk_metal_cohesive_energy_eV": {"r²SCAN+rVV10": 4.14, "PBEsol": 4.08, "rev-vdW-DF2": 3.6}, "clean_slab_in_r²SCAN+rVV10": {"band_edges_from_the_vacuum_on_a_2x2_mesh_through_Gamma_eV": [-5.87, -3.91]}, "other_runs": "Those of the lone adatom, the clean slab and the other references are in this pair's record of two atoms, and each smaller cluster's in its own.", "run_times": ["relaxations with a learned potential, and not DFT, 5 runs (102 atoms): 1 to 20 s each on one shared H100.", "search for a cluster's structures on the learned potential PET-MAD-S v1.6.0 (102 atoms): 522 s on 8 vCPUs (AMD EPYC).", "search for a cluster's structures on the learned potential PET-OMat-S v1.0.0 (102 atoms): 643 s on 8 vCPUs (AMD EPYC).", "r²SCAN+rVV10 points of a first look at a cluster, in the DFT code, 9 runs (102 atoms): 126 to 242 s each on 8 vCPUs (AMD EPYC).", "r²SCAN+rVV10 points of a first look at a cluster (first steps chosen on PET-MAD-S v1.6.0, corrected to them), in the DFT code, 7 runs (102 atoms): 133 to 224 s each on 8 vCPUs (AMD EPYC).", "r²SCAN+rVV10 points of a first look at a cluster (first steps chosen on PET-OMat-S v1.0.0, corrected to them), in the DFT code, 8 runs (102 atoms): 132 to 235 s each on 8 vCPUs (AMD EPYC, Intel Xeon).", "r²SCAN+rVV10 points that relax a cluster (first steps chosen on PET-MAD-S v1.6.0, corrected to them), in the DFT code (102 atoms): 60 s on 8 vCPUs (AMD EPYC).", "r²SCAN+rVV10 points that relax a cluster, in the DFT code, 2 runs (102 atoms): 36 to 115 s each on 8 vCPUs (AMD EPYC).", "r²SCAN+rVV10 points that relax a cluster (first steps chosen on PET-OMat-S v1.0.0, corrected to them), in the DFT code (102 atoms): 64 s on 8 vCPUs (AMD EPYC).", "r²SCAN+rVV10 points that relax a cluster, with the search for lower states (first steps chosen on PET-MAD-S v1.6.0, corrected to them), in the DFT code (102 atoms): 640 s on 16 vCPUs (AMD EPYC).", "r²SCAN+rVV10 points that relax a cluster, with the search for lower states, in the DFT code (102 atoms): 467 s on 16 vCPUs (AMD EPYC).", "PBEsol points that relax a cluster, with the search for lower states (first steps chosen on PET-MAD-S v1.6.0, corrected to them), in the DFT code (102 atoms): 239 s on 16 vCPUs (AMD EPYC).", "rev-vdW-DF2 points that relax a cluster, with the search for lower states (first steps chosen on PET-MAD-S v1.6.0, corrected to them), in the DFT code (102 atoms): 343 s on 16 vCPUs (AMD EPYC).", "HSE06+D3(BJ) single point of a cluster on its slab, with the search for lower states, in the DFT code (102 atoms): 62 s on one H100.", "r²SCAN+rVV10 single points of a cluster lifted off its slab, with the search for lower states, in the DFT code, 2 runs (6 atoms): 93 to 131 s each on 8 vCPUs (AMD EPYC).", "PBEsol points that relax a cluster, with the search for lower states, in the DFT code (102 atoms): 244 s on 16 vCPUs (AMD EPYC).", "rev-vdW-DF2 points that relax a cluster, with the search for lower states, in the DFT code (102 atoms): 366 s on 16 vCPUs (AMD EPYC).", "HSE06+D3(BJ) single point of a cluster on its slab, with the search for lower states, in the DFT code (102 atoms): 65 s on one H200."]}